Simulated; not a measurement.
{"series": "Diffusion of Pt along interfaces of Ir (fcc)", "what_changes": "the liner or cap", "about": "These values are gathered from the members' own records, and the series may have further members that aren't given here. A pair of members is compared in the methods that have both. The methods disagree on it if two put it in opposite orders, each by more than any stated margin, and it's otherwise too close to tell if one is within that margin. Signs are counted likewise. A percentage is null where the mean size is within the margin. Agreement between methods doesn't show that they're right.", "quantities": [{"quantity": "activation energy in the easiest direction, in eV", "methods_and_checks": ["r²SCAN forms and saddles in the DFT code, from a learned potential's search, with the other methods as single points on those structures, scaled to their own lattices. They're at 0 K, with one defect in a small periodic cell. Each activation energy counts from the lowest state in its own cell, so an interface that binds the mover can have a higher one than the crystal and still carry more. H, B, C, N and O were made to travel only as interstitials. Guests weren't tried inside the liner or cap. This sort missed its lab check, of activation energies along wires' interfaces. Differences between liners or caps were off by 0.39 eV, or 128% of their measured size. Real liners and caps are often amorphous, and ours are crystals."], "members": [{"member": "coincidence interface of Ir(111) with O-terminated α-quartz SiO2(0001)", "note": "For Pt as an interstitial, or on a site beside an interstitial Ir atom, at the interface: the host can rebuild around it into a structure that is 0.20 eV lower in r²SCAN, at the relaxations' settings. That was set aside, so its forms here are only metastable, and a route through rebuilt ones might have a lower top.", "r²SCAN": 2.96, "PBEsol": 2.97, "RPBE": 2.71}, {"member": "coincidence interface of Ir(111) with Ti-terminated TiN(111)", "note": "For Pt in place of Ir, with one Ir vacancy, at the interface: the host can rebuild around it into a structure that is 0.95 eV lower in r²SCAN, at the relaxations' settings. That was set aside, so its forms here are only metastable, and a route through rebuilt ones might have a lower top.", "r²SCAN": 3.54, "PBEsol": 3.88, "RPBE": 3.33}], "agreement": {"margin": 0.05, "all methods": {"on_each_member's_sign": {"agree": 2, "disagree": 0}, "on_each_pair's_order": {"agree": 1, "disagree": 0}}, "PBEsol against r²SCAN": {"on_each_member's_sign": {"agree": 2, "disagree": 0}, "on_each_pair's_order": {"agree": 1, "disagree": 0}, "mean_difference": 0.175, "mean_absolute_difference_as_percent_of_the_mean_size": 5.4, "mean_absolute_difference_in_changes_between_members_as_percent_of_their_mean_size": 56.9}, "RPBE against r²SCAN": {"on_each_member's_sign": {"agree": 2, "disagree": 0}, "on_each_pair's_order": {"agree": 1, "disagree": 0}, "mean_difference": -0.23, "mean_absolute_difference_as_percent_of_the_mean_size": 7.1, "mean_absolute_difference_in_changes_between_members_as_percent_of_their_mean_size": 6.9}}}, {"quantity": "segregation energy of the lowest state, in eV (negative where it's bound)", "methods_and_checks": ["r²SCAN forms and saddles in the DFT code, from a learned potential's search, with the other methods as single points on those structures, scaled to their own lattices. They're at 0 K, with one defect in a small periodic cell. Each activation energy counts from the lowest state in its own cell, so an interface that binds the mover can have a higher one than the crystal and still carry more. H, B, C, N and O were made to travel only as interstitials. Guests weren't tried inside the liner or cap. This sort missed its lab check, of activation energies along wires' interfaces. Differences between liners or caps were off by 0.39 eV, or 128% of their measured size. Real liners and caps are often amorphous, and ours are crystals."], "members": [{"member": "coincidence interface of Ir(111) with O-terminated α-quartz SiO2(0001)", "note": "For Pt as an interstitial, or on a site beside an interstitial Ir atom, at the interface: the host can rebuild around it into a structure that is 0.20 eV lower in r²SCAN, at the relaxations' settings. That was set aside, so its forms here are only metastable, and a route through rebuilt ones might have a lower top.", "r²SCAN": -0.64, "PBEsol": -0.62, "RPBE": -0.61}, {"member": "coincidence interface of Ir(111) with Ti-terminated TiN(111)", "note": "For Pt in place of Ir, with one Ir vacancy, at the interface: the host can rebuild around it into a structure that is 0.95 eV lower in r²SCAN, at the relaxations' settings. That was set aside, so its forms here are only metastable, and a route through rebuilt ones might have a lower top.", "r²SCAN": -0.36, "PBEsol": -0.38, "RPBE": -0.35}], "agreement": {"margin": 0.05, "all methods": {"on_each_member's_sign": {"agree": 2, "disagree": 0}, "on_each_pair's_order": {"agree": 1, "disagree": 0}}, "PBEsol against r²SCAN": {"on_each_member's_sign": {"agree": 2, "disagree": 0}, "on_each_pair's_order": {"agree": 1, "disagree": 0}, "mean_difference": 0.0, "mean_absolute_difference_as_percent_of_the_mean_size": 4.0, "mean_absolute_difference_in_changes_between_members_as_percent_of_their_mean_size": 14.3}, "RPBE against r²SCAN": {"on_each_member's_sign": {"agree": 2, "disagree": 0}, "on_each_pair's_order": {"agree": 1, "disagree": 0}, "mean_difference": 0.02, "mean_absolute_difference_as_percent_of_the_mean_size": 4.0, "mean_absolute_difference_in_changes_between_members_as_percent_of_their_mean_size": 7.1}}}, {"quantity": "activation energy in the easiest direction less the perfect crystal's, in eV", "methods_and_checks": ["r²SCAN forms and saddles in the DFT code, from a learned potential's search, with the other methods as single points on those structures, scaled to their own lattices. They're at 0 K, with one defect in a small periodic cell. Each activation energy counts from the lowest state in its own cell, so an interface that binds the mover can have a higher one than the crystal and still carry more. H, B, C, N and O were made to travel only as interstitials. Guests weren't tried inside the liner or cap. This sort missed its lab check, of activation energies along wires' interfaces. Differences between liners or caps were off by 0.39 eV, or 128% of their measured size. Real liners and caps are often amorphous, and ours are crystals."], "members": [{"member": "coincidence interface of Ir(111) with O-terminated α-quartz SiO2(0001)", "note": "For Pt as an interstitial, or on a site beside an interstitial Ir atom, at the interface: the host can rebuild around it into a structure that is 0.20 eV lower in r²SCAN, at the relaxations' settings. That was set aside, so its forms here are only metastable, and a route through rebuilt ones might have a lower top.", "r²SCAN": -1.2, "PBEsol": -1.56, "RPBE": -1.2}, {"member": "coincidence interface of Ir(111) with Ti-terminated TiN(111)", "note": "For Pt in place of Ir, with one Ir vacancy, at the interface: the host can rebuild around it into a structure that is 0.95 eV lower in r²SCAN, at the relaxations' settings. That was set aside, so its forms here are only metastable, and a route through rebuilt ones might have a lower top.", "r²SCAN": -0.62, "PBEsol": -0.66, "RPBE": -0.57}], "agreement": {"margin": 0.05, "all methods": {"on_each_member's_sign": {"agree": 2, "disagree": 0}, "on_each_pair's_order": {"agree": 1, "disagree": 0}}, "PBEsol against r²SCAN": {"on_each_member's_sign": {"agree": 2, "disagree": 0}, "on_each_pair's_order": {"agree": 1, "disagree": 0}, "mean_difference": -0.2, "mean_absolute_difference_as_percent_of_the_mean_size": 22.0, "mean_absolute_difference_in_changes_between_members_as_percent_of_their_mean_size": 55.2}, "RPBE against r²SCAN": {"on_each_member's_sign": {"agree": 2, "disagree": 0}, "on_each_pair's_order": {"agree": 1, "disagree": 0}, "mean_difference": 0.025, "mean_absolute_difference_as_percent_of_the_mean_size": 2.7, "mean_absolute_difference_in_changes_between_members_as_percent_of_their_mean_size": 8.6}}}, {"quantity": "activation energy of that mover's dilute flux in the easiest direction less the perfect crystal's, in eV (with the segregation energy counted)", "methods_and_checks": ["r²SCAN forms and saddles in the DFT code, from a learned potential's search, with the other methods as single points on those structures, scaled to their own lattices. They're at 0 K, with one defect in a small periodic cell. Each activation energy counts from the lowest state in its own cell, so an interface that binds the mover can have a higher one than the crystal and still carry more. H, B, C, N and O were made to travel only as interstitials. Guests weren't tried inside the liner or cap. This sort missed its lab check, of activation energies along wires' interfaces. Differences between liners or caps were off by 0.39 eV, or 128% of their measured size. Real liners and caps are often amorphous, and ours are crystals."], "members": [{"member": "coincidence interface of Ir(111) with O-terminated α-quartz SiO2(0001)", "note": "For Pt as an interstitial, or on a site beside an interstitial Ir atom, at the interface: the host can rebuild around it into a structure that is 0.20 eV lower in r²SCAN, at the relaxations' settings. That was set aside, so its forms here are only metastable, and a route through rebuilt ones might have a lower top.", "r²SCAN": -1.83, "PBEsol": -2.18, "RPBE": -1.81}, {"member": "coincidence interface of Ir(111) with Ti-terminated TiN(111)", "note": "For Pt in place of Ir, with one Ir vacancy, at the interface: the host can rebuild around it into a structure that is 0.95 eV lower in r²SCAN, at the relaxations' settings. That was set aside, so its forms here are only metastable, and a route through rebuilt ones might have a lower top.", "r²SCAN": -0.97, "PBEsol": -1.04, "RPBE": -0.93}], "agreement": {"margin": 0.05, "all methods": {"on_each_member's_sign": {"agree": 2, "disagree": 0}, "on_each_pair's_order": {"agree": 1, "disagree": 0}}, "PBEsol against r²SCAN": {"on_each_member's_sign": {"agree": 2, "disagree": 0}, "on_each_pair's_order": {"agree": 1, "disagree": 0}, "mean_difference": -0.21, "mean_absolute_difference_as_percent_of_the_mean_size": 15.0, "mean_absolute_difference_in_changes_between_members_as_percent_of_their_mean_size": 32.6}, "RPBE against r²SCAN": {"on_each_member's_sign": {"agree": 2, "disagree": 0}, "on_each_pair's_order": {"agree": 1, "disagree": 0}, "mean_difference": 0.03, "mean_absolute_difference_as_percent_of_the_mean_size": 2.1, "mean_absolute_difference_in_changes_between_members_as_percent_of_their_mean_size": 2.3}}}]}